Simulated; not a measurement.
{"subject": "a clean grain boundary", "material": "NiAl (CsCl type)", "boundary": "Σ51 (117)[1-10] symmetric tilt boundary", "method": "Plane-wave PAW DFT in our DFT code, at 0 K, without vibrations or spin–orbit coupling. The cell is a periodic bicrystal of 128 atoms, with two equivalent boundaries about 13 Å apart. r²SCAN relaxed its atoms (to 0.01 eV/Å, from a shaken start in place of the program's test for saddles) and its third vector, with the other two held at r²SCAN's bulk lattice. The boundary's energy is the bicrystal's excess over the perfect crystal, on the same k-points in the plane. The work of separation is the energy to part one boundary into two faces in the same repeat, so it has no plastic work and no larger reconstruction. The faces are as the cut leaves them, and may keep part of the boundary. r²SCAN relaxed the faces on a coarser mesh, and their energy is on the bicrystal's. The values in PBEsol and RPBE are single points on r²SCAN's structures, scaled evenly to each method's own bulk volume. The bicrystal's mesh has 64 k-points, a Gaussian smearing of 0.15 eV is extrapolated to none, and the smooth cutoff's middle is 480 eV in r²SCAN, 450 eV in PBEsol and 450 eV in RPBE. The search for lower electronic states was on for these energies.", "search": "Potentials only proposed the structures. 757 trials, many with annealing, varied the grains' slide and the boundary's number of atoms, in repeats of up to 2 coincidence cells, at the crystal's own composition. Most ran on the learned potential NEP89, and the learned potential PET-MAD ranked the best. The first two searches, which were independent, ended on the same energy. r²SCAN relaxed 5 candidates, and this is the lowest that ended soundly, or the simplest within 0.003 J/m² plus 0.7% of it. The cut is the weakest that the potential found among 104 flat and wavy ones, with the two weakest compared in r²SCAN.", "lab_check": "Our energies of conducting compounds' boundaries have no lab check, as we found no usable measurement.", "our_tests": "These are of samples from all our crystals. Of 62 boundaries searched again, about three times as long and from other seeds, 4 fell by 3 to 5% in energy and no other by over 1%. In 30, grains 1.7 times as thick changed the energy by 1.3% on average (at most 6.5%), and the excess volume by 0.03 Å (10% of its mean). Relaxing 13 again, with no symmetry and the program's own tolerances and test for saddles, left 12 within 0.5%, while one grain of the other transformed. On six, VASP's r²SCAN was within 3% of our DFT code's in the work of separation, and in the energy within 4%, or 0.003 J/m² for a twin of 0.02.", "doubts": ["Its work of separation is an upper bound, as a larger repeat or a further search may find a weaker cut."], "geometry": {"relation": "The upper grain is the lower one turned by 180° about the boundary's normal.", "disorientation_deg": 22.8, "lower_grain's_directions": {"x": "[1-10]", "y": "[77-2]"}, "r²SCAN_lattice_constants_A": [2.864, 2.864, 2.864], "in_series": ["symmetric tilt about [1-10], at 22.8° (the tilt angle, which is 0° on (001))"]}, "boundary_energy_J_m2": {"r²SCAN": 1.142, "PBEsol": 1.072, "RPBE": 0.937}, "work_of_separation_J_m2": {"r²SCAN": 3.89, "PBEsol": 4.02, "RPBE": 3.18}, "agreement": "The methods agree on the sign of the boundary's energy, and span 18% of r²SCAN's value. The methods agree on the sign of the work of separation, and span 22% of r²SCAN's value.", "r²SCAN_form": {"about": "A bond joins unlike atoms within 3.1 Å, so any between like atoms go uncounted. An atom is disturbed if its nearest shells, of twelve or more atoms, lie, as a root mean square, over a tenth of the shortest bond from their places in either grain. A hole's radius is the distance from its middle to the nearest nucleus. Counts are for one boundary.", "excess_volume_A3_per_A2": 0.28, "repeat_in_coincidence_cells": 1, "repeat's_area_A2": 58.6, "the_boundary's_plane_is": "no mirror or glide plane", "disturbed_atoms_per_nm2": 37.6, "net_bonds_missing_per_nm2": 6.8, "bonds_cut_in_separation_per_nm2": 41.0, "shortest_distances_A": {"bicrystal": {"Al–Al": 2.54, "Al–Ni": 2.32, "Ni–Ni": 2.5}, "bulk": {"Al–Al": 2.86, "Al–Ni": 2.48, "Ni–Ni": 2.86}}, "roomiest_hole's_radius_A": {"bicrystal": 2.01, "bulk": 1.6}}, "r²SCAN_sites": {"about": "The 12 most disturbed of the boundary's unlike sites, and then the bulk's.", "columns": ["element", "height_over_the_boundary_A", "in_each_repeat", "bonds", "shortest_bond_A", "mean_bond_A", "voronoi_volume_A3"], "rows": [["Ni", -0.65, 1, 7, 2.32, 2.38, 10.8], ["Ni", 0.65, 1, 7, 2.32, 2.4, 11.2], ["Al", -0.62, 1, 7, 2.39, 2.41, 11.7], ["Al", 0.62, 1, 7, 2.37, 2.4, 11.4], ["Al", -0.85, 1, 8, 2.34, 2.66, 14.5], ["Al", 0.96, 1, 8, 2.38, 2.68, 14.8], ["Ni", -1.15, 1, 8, 2.42, 2.64, 14.0], ["Al", -1.91, 1, 7, 2.38, 2.42, 11.8], ["Al", 0.75, 1, 8, 2.51, 2.55, 12.7], ["Al", -0.72, 1, 8, 2.42, 2.53, 12.4], ["Ni", 1.16, 1, 8, 2.41, 2.61, 13.4], ["Al", 1.94, 1, 7, 2.4, 2.45, 12.1], ["Ni", "bulk", null, 8, 2.48, 2.48, 11.7], ["Al", "bulk", null, 8, 2.48, 2.48, 11.7]]}, "r²SCAN_other_forms": [{"repeat_in_coincidence_cells": 2, "boundary_energy_J_m2": 1.2, "excess_volume_A3_per_A2": 0.3}, {"repeat_in_coincidence_cells": 2, "boundary_energy_J_m2": 1.209, "excess_volume_A3_per_A2": 0.34}], "r²SCAN_structure": {"about": "The relaxed bicrystal, in Cartesian Å. One boundary lies at z = 13.12, and the other at about 0.", "cell": [[4.05, 0.0, 0.0], [2.025, 14.461, 0.0], [0.0, 0.0, 26.234]], "atoms": ["Al 2.02 1.25 0.62", "Ni 4.05 9.59 0.65", "Al 4.05 3.28 0.72", "Al 2.02 5.31 0.75", "Ni 2.02 11.52 0.78", "Al 4.05 7.23 0.96", "Ni 4.05 13.36 1.16", "Ni 4.05 0.87 1.80", "Al 2.02 9.21 1.94", "Ni 2.02 3.15 2.10", "Al 4.05 11.22 2.31", "Ni 4.05 5.09 2.32", "Al 2.02 13.13 2.64", "Ni 2.02 6.88 2.71", "Al 2.02 0.68 3.15", "Ni 4.05 8.80 3.15", "Al 4.05 2.72 3.46", "Ni 2.02 10.94 3.72", "Al 2.02 4.73 3.85", "Ni 4.05 12.86 4.11", "Al 4.05 6.62 4.20", "Ni 4.05 0.40 4.46", "Al 2.02 8.58 4.61", "Ni 2.02 2.47 4.87", "Al 4.05 10.56 5.03", "Ni 4.05 4.41 5.30", "Al 2.02 12.61 5.49", "Ni 2.02 6.35 5.68", "Al 2.02 0.15 5.88", "Ni 4.05 8.30 5.98", "Al 4.05 2.13 6.26", "Ni 2.02 10.31 6.42", "Al 2.02 4.13 6.72", "Ni 4.05 12.27 6.86", "Al 4.05 6.09 7.11", "Ni 2.02 14.33 7.28", "Al 2.02 8.03 7.45", "Ni 2.02 1.87 7.67", "Al 4.05 9.98 7.81", "Ni 4.05 3.81 8.11", "Al 2.02 12.02 8.25", "Ni 2.02 5.84 8.59", "Al 4.05 14.02 8.61", "Ni 4.05 7.80 8.92", "Al 4.05 1.56 9.07", "Ni 2.02 9.69 9.20", "Al 2.02 3.55 9.54", "Ni 4.05 11.61 9.58", "Al 4.05 5.55 9.92", "Ni 2.02 13.84 10.03", "Al 2.02 7.54 10.45", "Ni 2.02 1.29 10.48", "Al 4.05 9.42 10.75", "Ni 4.05 3.10 10.92", "Al 2.02 11.34 10.96", "Al 4.05 13.42 11.20", "Ni 2.02 5.28 11.27", "Ni 4.05 7.33 11.97", "Al 4.05 0.98 12.26", "Ni 2.02 9.16 12.37", "Al 2.02 2.88 12.39", "Ni 4.05 11.20 12.40", "Ni 2.02 13.10 12.46", "Al 4.05 4.94 12.49", "Al 4.05 13.21 13.74", "Ni 2.02 4.87 13.77", "Al 2.02 11.18 13.84", "Al 4.05 9.15 13.87", "Ni 4.05 2.94 13.90", "Al 2.02 7.23 14.08", "Ni 2.02 1.11 14.27", "Ni 2.02 13.59 14.92", "Al 4.05 5.25 15.06", "Ni 4.05 11.31 15.22", "Al 2.02 3.24 15.42", "Ni 2.02 9.38 15.43", "Al 4.05 1.33 15.76", "Ni 4.05 7.58 15.83", "Al 4.05 13.78 16.27", "Ni 2.02 5.66 16.27", "Al 2.02 11.74 16.58", "Ni 4.05 3.53 16.84", "Al 4.05 9.73 16.97", "Ni 2.02 1.60 17.23", "Al 2.02 7.84 17.32", "Ni 2.02 14.06 17.57", "Al 4.05 5.88 17.73", "Ni 4.05 11.99 17.99", "Al 2.02 3.90 18.15", "Ni 2.02 10.05 18.41", "Al 4.05 1.85 18.61", "Ni 4.05 8.12 18.79", "Al 4.05 14.31 19.00", "Ni 2.02 6.16 19.10", "Al 2.02 12.33 19.38", "Ni 4.05 4.15 19.54", "Al 4.05 10.33 19.83", "Ni 2.02 2.19 19.97", "Al 2.02 8.37 20.23", "Ni 4.05 0.14 20.40", "Al 4.05 6.43 20.56", "Ni 4.05 12.59 20.79", "Al 2.02 4.48 20.92", "Ni 2.02 10.65 21.23", "Al 4.05 2.44 21.37", "Ni 4.05 8.62 21.70", "Al 2.02 0.45 21.73", "Ni 2.02 6.66 22.04", "Al 2.02 12.90 22.18", "Ni 4.05 4.77 22.32", "Al 4.05 10.91 22.65", "Ni 2.02 2.85 22.69", "Al 2.02 8.91 23.04", "Ni 4.05 0.62 23.14", "Al 4.05 6.92 23.56", "Ni 4.05 13.17 23.60", "Al 2.02 5.04 23.87", "Ni 2.02 11.36 24.04", "Al 4.05 3.13 24.07", "Al 2.02 1.04 24.32", "Ni 4.05 9.18 24.38", "Ni 2.02 7.14 25.09", "Al 2.02 13.48 25.38", "Ni 4.05 5.30 25.49", "Al 4.05 11.58 25.51", "Ni 2.02 3.26 25.51", "Ni 4.05 1.36 25.58", "Al 2.02 9.52 25.61"]}, "run_times": ["search for the boundary's low forms, on the learned potential NEP89 (in LAMMPS) and the learned potential PET-MAD, 2 runs: 994 to 1,260 s each on 16 vCPUs (AMD EPYC).", "r²SCAN relaxation of the bulk, in our DFT code (2 atoms): 13 s on 16 vCPUs (AMD EPYC).", "r²SCAN relaxation of one form of the boundary, with single points of it and of the perfect crystal, in our DFT code, 3 runs (120 to 128 atoms): 355 to 396 s each on 16 vCPUs (AMD EPYC).", "r²SCAN relaxation of one form of the boundary, with single points of it and of the perfect crystal, in our DFT code, 2 runs (240 to 244 atoms): 446 to 690 s each on 32 vCPUs (AMD EPYC, Intel Xeon).", "r²SCAN single points of the bicrystal and the perfect crystal, in our DFT code, 3 runs (128 to 244 atoms): 887 to 1,515 s each on 32 vCPUs (AMD EPYC).", "search for the weakest cut, on the learned potential PET-MAD (128 atoms): 103 s on 16 vCPUs (AMD EPYC).", "r²SCAN relaxation and single point of the cleaved cell, in our DFT code, 2 runs (128 atoms): 1,378 to 1,843 s each on 32 vCPUs (AMD EPYC, Intel Xeon).", "PBEsol relaxation of the bulk, in our DFT code (2 atoms): 12 s on 16 vCPUs (AMD EPYC).", "PBEsol single points of the bicrystal and the perfect crystal, in our DFT code (128 atoms): 733 s on 16 vCPUs (Intel Xeon).", "PBEsol single point of the cleaved cell, in our DFT code (128 atoms): 451 s on 32 vCPUs (Intel Xeon).", "RPBE relaxation of the bulk, in our DFT code (2 atoms): 17 s on 16 vCPUs (AMD EPYC).", "RPBE single points of the bicrystal and the perfect crystal, in our DFT code (128 atoms): 829 s on 16 vCPUs (AMD EPYC).", "RPBE single point of the cleaved cell, in our DFT code (128 atoms): 626 s on 32 vCPUs (AMD EPYC)."]}